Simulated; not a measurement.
{"series": "A film of wurtzite AlN (0001), 8 cation planes thick, at the polar bulk's lattice, between two like electrodes, polarised upwards, with one N vacancy in the outermost layer at the bottom face", "what_changes": "both electrodes", "about": "These values are gathered from the members' own records, and the series may have further members that aren't given here. A pair of members is compared in the methods that have both. The methods disagree on it if two put it in opposite orders, each by more than any stated margin, and it's otherwise too close to tell if one is within that margin. Signs are counted likewise. A percentage is null where the mean size is within the margin. Agreement between methods doesn't show that they're right.", "quantities": [{"quantity": "the energy to make the defect, in eV, against half of N₂", "methods_and_checks": ["Each is a shorted, periodic stack at 0 K, relaxed in r²SCAN+rVV10 in VASP from one domain, with interfaces that the learned potential PET-MAD proposed. The other methods are single points on that structure. The electrodes are strained onto the film, by amounts and in cells that can differ between members. An alloy is one ordered arrangement. A stack with an electrode of pure Fe, Co or Ni has collinear spin, and any other has no spin, even if it's magnetic. A defect can trade electrons with the electrodes, and a charged one is then a sheet of charge, which can cost more than a dilute one would. These energies have no measured values to be checked against. Faces of nearly the same energy can have very different barriers, and the search can miss a lower one. Between HfO₂, Hf₀.₅Zr₀.₅O₂ and ZrO₂ on one electrode, beyond the usual shift between those films, 30% of the barriers differed by over 0.25 eV (14% of their mean), and the worst by 2.5 eV, which can reverse the change on switching. So such a difference may come from the face that was found, and not from the film or electrode."], "members": [{"member": "Al(111)", "note": "There is one in 58 Å², and the emptied site is -0.5 Å above the bottom cation plane. Its cell has 58 Å², with an electrode strained by up to 3%. It has doubts on a distorted electrode.", "r²SCAN+rVV10": 4.23, "PBEsol": 3.59, "LDA": 4.12, "RPBE": 3.07}, {"member": "CoAl(110)", "note": "There is one in 42 Å², and the emptied site is -0.5 Å above the bottom cation plane. Its cell has 42 Å², with an electrode strained by up to 5%.", "r²SCAN+rVV10": 3.12, "PBEsol": 2.71, "LDA": 3.13, "RPBE": 2.28}, {"member": "IrAl(110)", "note": "There is one in 83 Å², and the emptied site is -0.5 Å above the bottom cation plane. Its cell has 83 Å², with an electrode strained by up to 6%. It has doubts on a distorted electrode and the k-mesh.", "r²SCAN+rVV10": 2.39, "PBEsol": 2.04, "LDA": 2.32, "RPBE": 1.74}, {"member": "MoSi₂(110)", "note": "There is one in 75 Å², and the emptied site is -0.3 Å above the bottom cation plane. Its cell has 75 Å², with an electrode strained by up to 3%. It has doubts on a distorted electrode.", "r²SCAN+rVV10": 3.72, "PBEsol": 3.26, "LDA": 3.69, "RPBE": 2.77}, {"member": "Ni-ended NiSi₂(001)", "note": "There is one in 75 Å², and the emptied site is -0.6 Å above the bottom cation plane. Its cell has 75 Å², with an electrode strained by up to 4%. It has doubts on a distorted electrode.", "r²SCAN+rVV10": 3.26, "PBEsol": 2.75, "LDA": 3.16, "RPBE": 2.28}, {"member": "O-ended IrO₂(101)", "note": "There is one in 50 Å², and the emptied site is -0.5 Å above the bottom cation plane. Its cell has 50 Å², with an electrode strained by up to 4%. It has doubts on a distorted electrode and large moves of the atoms near its defect. ", "r²SCAN+rVV10": 1.09, "PBEsol": 1.1, "LDA": 1.38, "RPBE": 0.67}, {"member": "O-ended RuO₂(101)", "note": "There is one in 50 Å², and the emptied site is -0.5 Å above the bottom cation plane. Its cell has 50 Å², with an electrode strained by up to 4%. It has doubts on a distorted electrode. ", "r²SCAN+rVV10": 1.78, "PBEsol": 1.56, "LDA": 1.87, "RPBE": 1.07}, {"member": "RhAl(110)", "note": "There is one in 83 Å², and the emptied site is -0.5 Å above the bottom cation plane. Its cell has 83 Å², with an electrode strained by up to 6%. It has doubts on a distorted electrode and the k-mesh.", "r²SCAN+rVV10": 2.66, "PBEsol": 2.26, "LDA": 2.61, "RPBE": 1.87}, {"member": "RuAl(110)", "note": "There is one in 83 Å², and the emptied site is -0.5 Å above the bottom cation plane. Its cell has 83 Å², with an electrode strained by up to 6%. It has doubts on a distorted electrode.", "r²SCAN+rVV10": 2.46, "PBEsol": 2.12, "LDA": 2.53, "RPBE": 1.64}, {"member": "W(110)", "note": "There is one in 42 Å², and the emptied site is -0.5 Å above the bottom cation plane. Its cell has 42 Å², with an electrode strained by up to 2%.", "r²SCAN+rVV10": 3.14, "PBEsol": 2.65, "LDA": 3.07, "RPBE": 2.32}, {"member": "WSi₂(110)", "note": "There is one in 75 Å², and the emptied site is -0.3 Å above the bottom cation plane. Its cell has 75 Å², with an electrode strained by up to 3%. It has doubts on a distorted electrode.", "r²SCAN+rVV10": 3.42, "PBEsol": 3.01, "LDA": 3.41, "RPBE": 2.58}], "agreement": {"margin": 0.05, "all methods": {"on_each_member's_sign": {"agree": 11, "disagree": 0}, "on_each_pair's_order": {"agree": 51, "disagree": 1, "too_close_to_tell": 3}}, "PBEsol against r²SCAN+rVV10": {"on_each_member's_sign": {"agree": 11, "disagree": 0}, "on_each_pair's_order": {"agree": 53, "disagree": 0, "too_close_to_tell": 2}, "mean_difference": -0.384, "mean_absolute_difference_as_percent_of_the_mean_size": 13.6, "mean_absolute_difference_in_changes_between_members_as_percent_of_their_mean_size": 17.8}, "LDA against r²SCAN+rVV10": {"on_each_member's_sign": {"agree": 11, "disagree": 0}, "on_each_pair's_order": {"agree": 53, "disagree": 0, "too_close_to_tell": 2}, "mean_difference": 0.00182, "mean_absolute_difference_as_percent_of_the_mean_size": 2.9, "mean_absolute_difference_in_changes_between_members_as_percent_of_their_mean_size": 11.8}, "RPBE against r²SCAN+rVV10": {"on_each_member's_sign": {"agree": 11, "disagree": 0}, "on_each_pair's_order": {"agree": 51, "disagree": 1, "too_close_to_tell": 3}, "mean_difference": -0.816, "mean_absolute_difference_as_percent_of_the_mean_size": 28.7, "mean_absolute_difference_in_changes_between_members_as_percent_of_their_mean_size": 20.5}}}]}